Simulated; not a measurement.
{"subject": "Diffusion of Si along the Σ7 (321)[-111] symmetric tilt boundary of W (bcc)", "series": ["Solutes and the host's own atoms diffusing along the Σ7 (321)[-111] symmetric tilt boundary of W (bcc), in which the moving element changes", "Diffusion of Si along grain boundaries of W (bcc), in which the boundary changes", "Diffusion of Si along the Σ7 (321)[-111] symmetric tilt boundary of metals, in which the host changes"], "method": "Plane-wave PAW r²SCAN in our DFT code, at a cutoff of 330 eV, with no spin–orbit coupling, zero-point energy, tunnelling or entropy. The periodic cell has 150 sites and one defect, 9.4 Å from its images. Its size is fixed, as are the atoms at its second boundary, 13.0 Å away. The perfect crystal's cell has 128 sites, and meshes that are about as dense. A learned potential proposed the defect's forms and the hops between them, some of several atoms at once, within about 4.5 Å of the boundary. An optimiser of ours then relaxed on r²SCAN's forces the forms that might be lowest, and the forms and saddles of the lowest routes, aiming at 0.03 eV/Å, on 4 k-points and with a Gaussian smearing of 0.25 eV. Those runs had no spin. It passed by those of the host's hops that the potential, corrected by the case's DFT results, put about 0.3 eV or more under their route's top. Hops in which atoms pass from site to site in a ring round the cell were left out. Each relaxed hop was traced from end to end, in steps that move no atom by more than about 1 Å, so a short one may have no points but its ends and its top. No frequencies were calculated. Each energy is a single point on 26 k-points, with a search for lower electronic states, extrapolated from a smearing of 0.15 eV. There the program solves a few k-points and interpolates to the rest, and the search's trials take a coarser mesh. The other methods are such single points on r²SCAN's deciding structures, on 26 k-points, scaled to their own volume of W: PBEsol (330 eV, lengths × 0.9952) and RPBE (330 eV, lengths × 1.0091). Lengths, charges and moments are r²SCAN's. A route is a chain of hops that carries Si on without end, at least partly along the named direction, and its migration barrier is its highest point over that defect's lowest form. A guest and its vacancy or extra atom travel together, within about half the cell's width, so routes on which they part are left out. Each activation energy counts from the lowest state in its own cell, so where the boundary binds the mover it can have a higher one than the crystal and still carry more. An activation energy adds the cost of forming that defect from the lowest state of Si in the same cell, with the host's atoms taken from or given to the perfect crystal.", "known_errors": "In random cases without a gap, a second search, twice as hard and on another potential, changed the easiest direction's value by 0.03 eV on average (2% of the mean value), and by over 0.1 eV in 4 of 32, and the other direction's by 0.02 eV on average (1% of the mean value), and by over 0.1 eV in 3 of 32. In tests, mostly of metals' grain boundaries, a new search in a cell of about twice the area changed the easiest direction's value by 0.15 eV on average (8% of the mean value), and by over 0.1 eV in 7 of 12, and the other direction's by 0.13 eV on average (6% of the mean value), and by over 0.1 eV in 3 of 11. One ordered boundary or interface at 0 K isn't a real one, which is more disordered and has many routes.", "lab_check": "This sort missed its lab check, of activation energies in metals. Differences between guests in one metal were off by 0.41 eV, or 148% of their measured size. Differences between metals' self-diffusion were off by 0.50 eV, or 54% of their measured size. Most guests' measurements are of the triple product, which includes segregation, and were compared with the route's top over the guest in the perfect crystal. The median of three of our higher-energy boundaries stood for a polycrystal. Each was taken in its easiest direction, though a real polycrystal needs the harder ones too.", "clean_boundary": {"method": "r²SCAN", "crystal": "bcc", "sigma": 7, "disorientation_deg": 38.21, "energy_J_m2": 2.531, "excess_volume_A": 0.29, "work_of_separation_J_m2": 5.1, "roomiest_hole_radius_A": 2.1, "roomiest_hole_radius_in_the_bulk_A": 1.77, "repeat_in_coincidence_cells": 1, "found_by": "A search of 3,081 trials on interatomic potentials, ranked by the learned PET-MAD, varied the grains' slide, the boundary's number of atoms and its repeat, at the crystal's composition. r²SCAN relaxed the lowest candidates, and this is the lowest of those that ended soundly, or the simplest that ties with it."}, "in_the_perfect_crystal": [{"defect": "Si on a site", "searched": {"PET-MAD": {"starts": 5, "forms": 1}, "r²SCAN": {"forms": 1}}, "forms": [{"form": "A", "Si": {"neighbours_A": {"W": [2.75, 2.75, 2.75, 2.75, 2.75, 2.75, 2.75, 2.75, 3.14, 3.14, 3.14, 3.14, 3.14, 3.14]}, "next_atom_beyond_those_A": 4.48, "Voronoi_volume_A3": 15.9, "from_the_nearest_W_site_A": 0.0, "Bader_charge_e": -0.4}, "over_the_lowest_form_eV": {"r²SCAN": 0.0}}], "lowest_form_over_the_lowest_state_of_Si_here_eV": {"r²SCAN": 0.0, "PBEsol": 0.0, "RPBE": 0.0}}, {"defect": "Si in place of W, with one W vacancy", "searched": {"PET-MAD": {"starts": 25, "forms": 5, "paths": 8}, "r²SCAN": {"forms": 2, "paths": 2}}, "forms": [{"form": "A", "Si": {"neighbours_A": {"W": [2.7, 2.7, 2.7, 2.8, 2.8, 2.8, 2.91, 3.01, 3.01, 3.01, 3.26, 3.26, 3.26]}, "next_atom_beyond_those_A": 4.3, "Voronoi_volume_A3": 17.7, "from_the_nearest_W_site_A": 0.19, "Bader_charge_e": -0.38}, "emptiest_W_site_before_it_was_emptied": {"neighbours_A": {"W": [2.74, 2.74, 2.74, 2.74, 2.74, 2.74, 2.74, 2.74, 3.17, 3.17, 3.17, 3.17, 3.17, 3.17]}, "next_atom_beyond_those_A": 4.48, "Voronoi_volume_A3": 15.9}, "nearest_atom_to_that_site_now_A": 2.56, "Si_to_that_A": 2.56, "over_the_lowest_form_eV": {"r²SCAN": 0.0}}, {"form": "B", "Si": {"neighbours_A": {"W": [2.72, 2.72, 2.72, 2.72, 2.77, 2.77, 2.77, 2.77, 3.13, 3.13, 3.13, 3.13, 3.18]}, "next_atom_beyond_those_A": 4.43, "Voronoi_volume_A3": 16.1, "from_the_nearest_W_site_A": 0.04, "Bader_charge_e": -0.48}, "emptiest_W_site_before_it_was_emptied": {"neighbours_A": {"W": [2.74, 2.74, 2.74, 2.74, 2.74, 2.74, 2.74, 2.74, 3.17, 3.17, 3.17, 3.17, 3.17, 3.17]}, "next_atom_beyond_those_A": 4.48, "Voronoi_volume_A3": 15.9}, "nearest_atom_to_that_site_now_A": 2.71, "Si_to_that_A": 3.13, "over_the_lowest_form_eV": {"r²SCAN": 0.31}}], "lowest_form_over_the_lowest_state_of_Si_here_eV": {"r²SCAN": 3.23, "PBEsol": 3.13, "RPBE": 2.9}, "main_hops": [{"hop": 1, "between_forms": ["A", "A"], "atoms_that_move_A": [["Si", 2.37]], "Si_at_the_top": {"neighbours_A": {"W": [2.62, 2.62, 2.62, 2.62, 2.62, 2.62]}, "next_atom_beyond_those_A": 3.43, "Voronoi_volume_A3": 19.1, "Bader_charge_e": -0.27}, "top_over_its_two_ends_eV": {"r²SCAN": [0.36, 0.36]}, "top_over_the_lowest_form_eV": {"r²SCAN": 0.36}}, {"hop": 2, "between_forms": ["A", "B"], "atoms_that_move_A": [["W", 2.68]], "W_at_the_top": {"neighbours_A": {"W": [2.64, 2.64, 2.7, 2.72, 2.72], "Si": [2.65]}, "next_atom_beyond_those_A": 3.22, "Voronoi_volume_A3": 19.4, "Bader_charge_e": 0.14}, "top_over_its_two_ends_eV": {"r²SCAN": [2.02, 1.71]}, "top_over_the_lowest_form_eV": {"r²SCAN": 2.02}}], "lowest_route_in_any_direction": {"hops_in_a_repeat": 5, "repeat_A": 2.74, "highest_hop": 2, "migration_barrier_eV": {"r²SCAN": 2.02, "PBEsol": 1.84, "RPBE": 1.79}}}, {"defect": "Si as an interstitial, or on a site beside an interstitial W atom", "not_calculated": "The learned potential put this defect's forms, and any routes that it found, over 1 eV above another's."}], "at_the_boundary": [{"defect": "Si on a site", "searched": {"PET-MAD": {"starts": 26, "forms": 10}, "r²SCAN": {"forms": 2}}, "forms": [{"form": "A", "Si": {"height_A": 1.78, "neighbours_A": {"W": [2.53, 2.55, 2.68, 2.69, 2.7, 2.71, 2.79, 2.81, 2.96, 2.97, 3.07, 3.3]}, "next_atom_beyond_those_A": 3.92, "Voronoi_volume_A3": 15.3, "from_the_nearest_W_site_A": 0.12, "Bader_charge_e": -0.5}, "over_the_lowest_form_eV": {"r²SCAN": 0.0}}, {"form": "B", "Si": {"height_A": 0.65, "neighbours_A": {"W": [2.53, 2.57, 2.6, 2.7, 2.71, 2.75, 2.77, 2.84, 3.0, 3.02, 3.13, 3.23]}, "next_atom_beyond_those_A": 3.95, "Voronoi_volume_A3": 15.4, "from_the_nearest_W_site_A": 0.1, "Bader_charge_e": -0.47}, "over_the_lowest_form_eV": {"r²SCAN": 0.05}}], "lowest_form_over_the_lowest_state_of_Si_here_eV": {"r²SCAN": 0.0, "PBEsol": 0.0, "RPBE": 0.0}}, {"defect": "Si in place of W, with one W vacancy", "searched": {"PET-MAD": {"starts": 292, "forms": 276, "paths": 524}, "r²SCAN": {"forms": 25, "paths": 16, "further_tops_looked_at": 18}}, "forms": [{"form": "A", "Si": {"height_A": 1.81, "neighbours_A": {"W": [2.48, 2.54, 2.66, 2.66, 2.66, 2.74, 2.8, 2.83, 2.92, 3.08]}, "next_atom_beyond_those_A": 3.3, "Voronoi_volume_A3": 15.6, "from_the_nearest_W_site_A": 0.19, "Bader_charge_e": -0.56}, "emptiest_W_site_before_it_was_emptied": {"height_A": 1.73, "neighbours_A": {"W": [2.55, 2.6, 2.69, 2.71, 2.74, 2.74, 2.75, 2.92, 3.04, 3.08, 3.09, 3.26]}, "next_atom_beyond_those_A": 3.83, "Voronoi_volume_A3": 15.9}, "nearest_atom_to_that_site_now_A": 2.25, "Si_to_that_A": 2.63, "over_the_lowest_form_eV": {"r²SCAN": 0.0}}, {"form": "B", "Si": {"height_A": 0.69, "neighbours_A": {"W": [2.51, 2.52, 2.55, 2.65, 2.7, 2.72, 2.75, 2.87, 2.96, 3.14, 3.18]}, "next_atom_beyond_those_A": 4.02, "Voronoi_volume_A3": 15.4, "from_the_nearest_W_site_A": 0.18, "Bader_charge_e": -0.53}, "emptiest_W_site_before_it_was_emptied": {"height_A": 0.61, "neighbours_A": {"W": [2.55, 2.62, 2.67, 2.74, 2.74, 2.75, 2.81, 2.92, 3.08, 3.08, 3.12, 3.21]}, "next_atom_beyond_those_A": 3.83, "Voronoi_volume_A3": 16.1}, "nearest_atom_to_that_site_now_A": 2.25, "Si_to_that_A": 2.72, "over_the_lowest_form_eV": {"r²SCAN": 0.04}}, {"form": "C", "Si": {"height_A": 1.8, "neighbours_A": {"W": [2.5, 2.51, 2.64, 2.65, 2.66, 2.71, 2.82, 2.94, 2.98, 2.99, 3.18]}, "next_atom_beyond_those_A": 3.95, "Voronoi_volume_A3": 15.7, "from_the_nearest_W_site_A": 0.12, "Bader_charge_e": -0.51}, "emptiest_W_site_before_it_was_emptied": {"height_A": 1.73, "neighbours_A": {"W": [2.55, 2.6, 2.69, 2.71, 2.74, 2.74, 2.75, 2.92, 3.04, 3.08, 3.09, 3.26]}, "next_atom_beyond_those_A": 3.83, "Voronoi_volume_A3": 15.9}, "nearest_atom_to_that_site_now_A": 2.3, "Si_to_that_A": 2.8, "over_the_lowest_form_eV": {"r²SCAN": 0.07}}, {"form": "D", "Si": {"height_A": 0.68, "neighbours_A": {"W": [2.48, 2.51, 2.56, 2.64, 2.68, 2.72, 2.87, 2.89, 3.02, 3.02, 3.1]}, "next_atom_beyond_those_A": 4.02, "Voronoi_volume_A3": 15.5, "from_the_nearest_W_site_A": 0.18, "Bader_charge_e": -0.52}, "emptiest_W_site_before_it_was_emptied": {"height_A": 0.61, "neighbours_A": {"W": [2.55, 2.62, 2.67, 2.74, 2.74, 2.75, 2.81, 2.92, 3.08, 3.08, 3.12, 3.21]}, "next_atom_beyond_those_A": 3.83, "Voronoi_volume_A3": 16.1}, "nearest_atom_to_that_site_now_A": 2.3, "Si_to_that_A": 2.76, "over_the_lowest_form_eV": {"r²SCAN": 0.13}}, {"form": "E", "Si": {"height_A": 0.71, "neighbours_A": {"W": [2.45, 2.52, 2.54, 2.62, 2.67, 2.75, 2.79, 2.9, 2.95, 3.08, 3.14]}, "next_atom_beyond_those_A": 4.0, "Voronoi_volume_A3": 14.9, "from_the_nearest_W_site_A": 0.17, "Bader_charge_e": -0.56}, "emptiest_W_site_before_it_was_emptied": {"height_A": 1.73, "neighbours_A": {"W": [2.55, 2.6, 2.69, 2.71, 2.74, 2.74, 2.75, 2.92, 3.04, 3.08, 3.09, 3.26]}, "next_atom_beyond_those_A": 3.83, "Voronoi_volume_A3": 15.9}, "nearest_atom_to_that_site_now_A": 2.12, "Si_to_that_A": 3.04, "over_the_lowest_form_eV": {"r²SCAN": 0.25}}, {"form": "F", "Si": {"height_A": 0.61, "neighbours_A": {"W": [2.54, 2.59, 2.6, 2.69, 2.74, 2.75, 2.8, 2.97, 3.03, 3.13, 3.22]}, "next_atom_beyond_those_A": 3.94, "Voronoi_volume_A3": 16.9, "from_the_nearest_W_site_A": 0.13, "Bader_charge_e": -0.47}, "emptiest_W_site_before_it_was_emptied": {"height_A": 0.66, "neighbours_A": {"W": [2.74, 2.74, 2.74, 2.75, 2.8, 2.8, 2.81, 2.83, 3.18, 3.18, 3.21, 3.25, 3.26]}, "next_atom_beyond_those_A": 3.94, "Voronoi_volume_A3": 16.9}, "nearest_atom_to_that_site_now_A": 2.62, "Si_to_that_A": 2.7, "over_the_lowest_form_eV": {"r²SCAN": 1.13}}, {"form": "G", "Si": {"height_A": 1.82, "neighbours_A": {"W": [2.52, 2.56, 2.65, 2.67, 2.68, 2.7, 2.75, 2.88, 2.94, 3.0, 3.3]}, "next_atom_beyond_those_A": 3.97, "Voronoi_volume_A3": 15.8, "from_the_nearest_W_site_A": 0.13, "Bader_charge_e": -0.58}, "emptiest_W_site_before_it_was_emptied": {"height_A": 2.29, "neighbours_A": {"W": [2.69, 2.73, 2.74, 2.74, 2.74, 2.84, 2.84, 3.04, 3.18, 3.18, 3.22, 3.29]}, "next_atom_beyond_those_A": 3.53, "Voronoi_volume_A3": 17.7}, "nearest_atom_to_that_site_now_A": 2.54, "Si_to_that_A": 3.08, "over_the_lowest_form_eV": {"r²SCAN": 1.31}}, {"form": "H", "Si": {"height_A": 2.48, "neighbours_A": {"W": [2.61, 2.61, 2.7, 2.74, 2.74, 2.76, 2.8, 2.98, 3.05, 3.19, 3.27]}, "next_atom_beyond_those_A": 3.69, "Voronoi_volume_A3": 17.3, "from_the_nearest_W_site_A": 0.21, "Bader_charge_e": -0.52}, "emptiest_W_site_before_it_was_emptied": {"height_A": 1.73, "neighbours_A": {"W": [2.55, 2.6, 2.69, 2.71, 2.74, 2.74, 2.75, 2.92, 3.04, 3.08, 3.09, 3.26]}, "next_atom_beyond_those_A": 3.83, "Voronoi_volume_A3": 15.9}, "nearest_atom_to_that_site_now_A": 2.32, "Si_to_that_A": 3.12, "over_the_lowest_form_eV": {"r²SCAN": 1.34}}, {"form": "I", "Si": {"height_A": 2.41, "neighbours_A": {"W": [2.65, 2.65, 2.73, 2.74, 2.75, 2.78, 3.0, 3.09, 3.1, 3.21, 3.25]}, "next_atom_beyond_those_A": 3.73, "Voronoi_volume_A3": 19.3, "from_the_nearest_W_site_A": 0.13, "Bader_charge_e": -0.43}, "emptiest_W_site_before_it_was_emptied": {"height_A": 0.66, "neighbours_A": {"W": [2.74, 2.74, 2.74, 2.75, 2.8, 2.8, 2.81, 2.83, 3.18, 3.18, 3.21, 3.25, 3.26]}, "next_atom_beyond_those_A": 3.94, "Voronoi_volume_A3": 16.9}, "nearest_atom_to_that_site_now_A": 2.68, "Si_to_that_A": 2.79, "over_the_lowest_form_eV": {"r²SCAN": 1.99}}, {"form": "J", "Si": {"height_A": 2.43, "neighbours_A": {"W": [2.65, 2.69, 2.73, 2.73, 2.76, 2.77, 2.77, 2.98, 3.07, 3.1, 3.26]}, "next_atom_beyond_those_A": 3.74, "Voronoi_volume_A3": 17.6, "from_the_nearest_W_site_A": 0.16, "Bader_charge_e": -0.51}, "emptiest_W_site_before_it_was_emptied": {"height_A": 0.66, "neighbours_A": {"W": [2.74, 2.74, 2.74, 2.75, 2.8, 2.8, 2.81, 2.83, 3.18, 3.18, 3.21, 3.25, 3.26]}, "next_atom_beyond_those_A": 3.94, "Voronoi_volume_A3": 16.9}, "nearest_atom_to_that_site_now_A": 2.65, "Si_to_that_A": 3.22, "over_the_lowest_form_eV": {"r²SCAN": 2.35}}], "lowest_form_over_the_lowest_state_of_Si_here_eV": {"r²SCAN": 1.72, "PBEsol": 1.69, "RPBE": 1.58}, "main_hops": [{"hop": 1, "between_forms": ["B", "D"], "atoms_that_move_A": [["Si", 2.72]], "Si_at_the_top": {"height_A": 0.7, "neighbours_A": {"W": [2.37, 2.41, 2.49, 2.57, 2.61]}, "next_atom_beyond_those_A": 3.12, "Voronoi_volume_A3": 17.4, "Bader_charge_e": -0.41}, "top_over_its_two_ends_eV": {"r²SCAN": [0.99, 0.9]}, "top_over_the_lowest_form_eV": {"r²SCAN": 1.03}}, {"hop": 2, "between_forms": ["F", "one that isn't listed"], "atoms_that_move_A": [["W", 2.74]], "W_at_the_top": {"height_A": 0.52, "neighbours_A": {"W": [2.64, 2.72, 2.78, 2.84, 2.99, 3.02, 3.07, 3.14], "Si": [2.66]}, "next_atom_beyond_those_A": 3.51, "Voronoi_volume_A3": 19.7, "Bader_charge_e": 0.06}, "top_over_the_lowest_form_eV": {"r²SCAN": 1.94}}, {"hop": 3, "between_forms": ["one that isn't listed", "one that isn't listed"], "atoms_that_move_A": [["W", 2.66]], "W_at_the_top": {"height_A": 1.22, "neighbours_A": {"W": [2.59, 2.61, 2.63, 2.65, 2.71, 2.78, 3.28, 3.28, 3.29, 3.31, 3.32]}, "next_atom_beyond_those_A": 3.98, "Voronoi_volume_A3": 19.0, "Bader_charge_e": 0.05}, "top_over_the_lowest_form_eV": {"r²SCAN": 2.01}}, {"hop": 4, "between_forms": ["F", "E"], "atoms_that_move_A": [["W", 2.64]], "W_at_the_top": {"height_A": 1.36, "neighbours_A": {"W": [2.54, 2.64, 2.64, 2.65, 2.87, 2.98], "Si": [2.57]}, "next_atom_beyond_those_A": 3.2, "Voronoi_volume_A3": 18.7, "Bader_charge_e": 0.06}, "top_over_its_two_ends_eV": {"r²SCAN": [0.91, 1.79]}, "top_over_the_lowest_form_eV": {"r²SCAN": 2.04}}, {"hop": 5, "between_forms": ["G", "H"], "atoms_that_move_A": [["Si", 3.15]], "Si_at_the_top": {"height_A": 1.34, "neighbours_A": {"W": [2.39, 2.47, 2.52, 2.69, 2.73, 2.82]}, "next_atom_beyond_those_A": 3.41, "Voronoi_volume_A3": 19.5, "Bader_charge_e": -0.33}, "top_over_its_two_ends_eV": {"r²SCAN": [1.03, 1.01]}, "top_over_the_lowest_form_eV": {"r²SCAN": 2.34}}, {"hop": 6, "between_forms": ["one that isn't listed", "one that isn't listed"], "atoms_that_move_A": [["W", 2.64]], "W_at_the_top": {"height_A": 1.71, "neighbours_A": {"W": [2.42, 2.54, 2.57, 2.66, 2.87, 3.04]}, "next_atom_beyond_those_A": 3.18, "Voronoi_volume_A3": 19.0, "Bader_charge_e": 0.01}, "top_over_the_lowest_form_eV": {"r²SCAN": 2.98}}, {"hop": 7, "between_forms": ["one that isn't listed", "one that isn't listed"], "atoms_that_move_A": [["W", 2.51]], "W_at_the_top": {"height_A": 1.2, "neighbours_A": {"Si": [2.69], "W": [2.7, 2.74, 2.83, 2.84, 2.94, 3.12]}, "next_atom_beyond_those_A": 3.41, "Voronoi_volume_A3": 21.1, "Bader_charge_e": 0.08}, "top_over_the_lowest_form_eV": {"r²SCAN": 3.05}}, {"hop": 8, "between_forms": ["I", "J"], "atoms_that_move_A": [["W", 2.7]], "W_at_the_top": {"height_A": 0.59, "neighbours_A": {"W": [2.66, 2.74, 2.76, 2.93, 2.99, 3.03, 3.17, 3.27], "Si": [2.77]}, "next_atom_beyond_those_A": 3.59, "Voronoi_volume_A3": 20.8, "Bader_charge_e": 0.16}, "top_over_its_two_ends_eV": {"r²SCAN": [1.13, 0.77]}, "top_over_the_lowest_form_eV": {"r²SCAN": 3.11}}], "lowest_route_along_[-111]": {"hops_in_a_repeat": 7, "repeat_A": {"[-111]": 2.74, "[1-45]": 0.0}, "highest_hop": 4, "migration_barrier_eV": {"r²SCAN": 2.04, "PBEsol": 1.99, "RPBE": 1.87}}, "lowest_route_along_[1-45]": {"hops_in_a_repeat": 15, "repeat_A": {"[-111]": 1.83, "[1-45]": 6.85}, "highest_hop": 8, "migration_barrier_eV": {"r²SCAN": 3.11, "PBEsol": 3.06, "RPBE": 2.84}}}, {"defect": "Si as an interstitial, or on a site beside an interstitial W atom", "searched": {"PET-MAD": {"starts": 224, "forms": 67, "paths": 772}, "r²SCAN": {"forms": 6, "paths": 8, "further_tops_looked_at": 25}}, "forms": [{"form": "A", "Si": {"height_A": 0.57, "neighbours_A": {"W": [2.29, 2.42, 2.45, 2.5, 2.59, 2.63, 2.64]}, "next_atom_beyond_those_A": 3.01, "Voronoi_volume_A3": 14.2, "from_the_nearest_W_site_A": 1.81, "Bader_charge_e": -0.36}, "over_the_lowest_form_eV": {"r²SCAN": 0.0}}, {"form": "B", "Si": {"height_A": 1.8, "neighbours_A": {"W": [2.38, 2.39, 2.51, 2.62, 2.68, 2.71, 2.73, 2.79, 2.9]}, "next_atom_beyond_those_A": 3.11, "Voronoi_volume_A3": 14.0, "from_the_nearest_W_site_A": 0.54, "Bader_charge_e": -0.36}, "W_atom_farthest_off_a_site": {"height_A": 0.77, "neighbours_A": {"Si": [2.38], "W": [2.49, 2.51, 2.52, 2.62, 2.68, 2.9, 2.92, 3.12]}, "next_atom_beyond_those_A": 3.55, "Voronoi_volume_A3": 15.3, "from_the_nearest_W_site_A": 1.87}, "Si_to_that_A": 2.38, "host_atoms_well_off_their_sites": 1, "over_the_lowest_form_eV": {"r²SCAN": 1.8}}, {"form": "C", "Si": {"height_A": 0.78, "neighbours_A": {"W": [2.45, 2.46, 2.6, 2.71, 2.71, 2.71, 2.9, 2.92, 2.94]}, "next_atom_beyond_those_A": 3.11, "Voronoi_volume_A3": 15.4, "from_the_nearest_W_site_A": 0.46, "Bader_charge_e": -0.41}, "W_atom_farthest_off_a_site": {"height_A": 0.51, "neighbours_A": {"W": [2.39, 2.42, 2.65, 2.68, 2.78, 2.9], "Si": [2.45]}, "next_atom_beyond_those_A": 3.29, "Voronoi_volume_A3": 16.0, "from_the_nearest_W_site_A": 1.82}, "Si_to_that_A": 2.45, "host_atoms_well_off_their_sites": 1, "over_the_lowest_form_eV": {"r²SCAN": 2.52}}], "lowest_form_over_the_lowest_state_of_Si_here_eV": {"r²SCAN": 0.39, "PBEsol": 0.49, "RPBE": 0.37}, "main_hops": [{"hop": 1, "between_forms": ["A", "A"], "atoms_that_move_A": [["Si", 2.74]], "Si_at_the_top": {"height_A": 0.53, "neighbours_A": {"W": [2.27, 2.34, 2.46, 2.58, 2.61, 2.63, 2.9, 2.95]}, "next_atom_beyond_those_A": 3.31, "Voronoi_volume_A3": 14.7, "Bader_charge_e": -0.24}, "top_over_its_two_ends_eV": {"r²SCAN": [0.42, 0.42]}, "top_over_the_lowest_form_eV": {"r²SCAN": 0.42}}, {"hop": 2, "between_forms": ["A", "one that isn't listed"], "atoms_that_move_A": [["W", 2.76], ["W", 2.37], ["Si", 2.36]], "Si_at_the_top": {"height_A": 0.7, "neighbours_A": {"W": [2.39, 2.47, 2.47, 2.5, 2.64, 2.74, 2.78, 2.8, 2.89]}, "next_atom_beyond_those_A": 3.41, "Voronoi_volume_A3": 14.7, "Bader_charge_e": -0.49}, "top_over_the_lowest_form_eV": {"r²SCAN": 4.3}}, {"hop": 3, "between_forms": ["B", "C"], "atoms_that_move_A": [["Si", 1.95], ["W", 1.85], ["W", 1.82]], "Si_at_the_top": {"height_A": 1.17, "neighbours_A": {"W": [2.54, 2.56, 2.61, 2.63, 2.65, 2.67, 2.69, 2.74]}, "next_atom_beyond_those_A": 3.09, "Voronoi_volume_A3": 15.6, "Bader_charge_e": -0.49}, "top_over_its_two_ends_eV": {"r²SCAN": [2.55, 1.83]}, "top_over_the_lowest_form_eV": {"r²SCAN": 4.35}}], "lowest_route_along_[-111]": {"hops_in_a_repeat": 1, "repeat_A": {"[-111]": 2.74, "[1-45]": 0.0}, "highest_hop": 1, "migration_barrier_eV": {"r²SCAN": 0.42, "PBEsol": 0.38, "RPBE": 0.36}}, "lowest_route_along_[1-45]": {"hops_in_a_repeat": 6, "repeat_A": {"[-111]": 1.83, "[1-45]": 6.85}, "highest_hop": 3, "migration_barrier_eV": {"r²SCAN": 4.35, "PBEsol": 4.05, "RPBE": 3.93}}}], "result": {"in the perfect crystal": {"carried_in_r²SCAN_by": "Si in place of W, with one W vacancy", "activation_energy_eV": {"r²SCAN": 5.25, "PBEsol": 4.98, "RPBE": 4.69}}, "along [-111]": {"carried_in_r²SCAN_by": "Si as an interstitial, or on a site beside an interstitial W atom", "activation_energy_eV": {"r²SCAN": 0.82, "PBEsol": 0.87, "RPBE": 0.73}}, "along [1-45]": {"carried_in_r²SCAN_by": "Si as an interstitial, or on a site beside an interstitial W atom", "activation_energy_eV": {"r²SCAN": 4.74, "PBEsol": 4.54, "RPBE": 4.3}}, "segregation_energy_eV_negative_if_bound": {"r²SCAN": -1.31, "PBEsol": -1.21, "RPBE": -1.19}, "easiest_top_over_the_lowest_state_in_the_perfect_crystal_eV": {"r²SCAN": -0.49, "PBEsol": -0.34, "RPBE": -0.46}, "easiest_direction_less_the_perfect_crystal_eV": {"r²SCAN": -4.44, "PBEsol": -4.1, "RPBE": -3.95}, "agreement": "The methods agree on the sign. In r²SCAN, PBEsol and RPBE the activation energy is lower along the boundary. They span 0.49 eV, or 11% of the largest.", "with_the_segregation_energy_counted": {"about": "That difference plus the segregation energy is the change in the activation energy of the flux of Si, while it's dilute and in equilibrium with the perfect crystal. A strongly bound one soon fills its sites, and then gains less.", "easiest_direction_less_the_perfect_crystal_eV": {"r²SCAN": -5.74, "PBEsol": -5.32, "RPBE": -5.15}, "agreement": "The methods agree on the sign. In r²SCAN, PBEsol and RPBE that flux has a lower activation energy along the boundary. They span 0.59 eV, or 10% of the largest."}, "second_code": "On the same structures and the relaxations' k-points, r²SCAN gives the easiest route a migration barrier of 0.42 eV in our DFT code and 0.42 eV in VASP, 0% apart.", "log10_rates": {"about": "The common logarithm of (kT/h) exp(−E/kT), per second, with that activation energy as E. The prefactor is assumed, and entropies and correlation are left out, so it may be off by a few powers of ten.", "at_100_C": {"easiest direction": {"r²SCAN": 1.8, "PBEsol": 1.1, "RPBE": 3.0, "spread": 1.9}, "perfect crystal": {"r²SCAN": -58.0, "PBEsol": -54.4, "RPBE": -50.5, "spread": 7.5}}, "at_400_C": {"easiest direction": {"r²SCAN": 7.0, "PBEsol": 6.6, "RPBE": 7.7, "spread": 1.1}, "perfect crystal": {"r²SCAN": -26.2, "PBEsol": -24.1, "RPBE": -22.0, "spread": 4.2}}}}, "structures": {"of": "Si as an interstitial, or on a site beside an interstitial W atom, at the boundary, relaxed in r²SCAN", "cell_A": [[7.3185, 6.8458, 0.0], [-6.4037, 6.8458, 0.0], [0.0, 0.0, 25.9923]], "boundary_at_z_A": 13.0, "symbols": "W W W W W W W W W W W W W W W W W W W W W W W W W W W W W W W W W W W W W W W W W W W W W W W W W W W W W W W W W W W W W W W W W W W W W W W W W W W W W W W W W W W W W W W W W W W W W W W W W W W W W W W W W W W W W W W W W W W W W W W W W W W W W W W W W W W W W W W W W W W W W W W W W W W W W W Si", "lowest_form_A": [[-3.21, 8.04, 0.61], [-1.44, 10.57, 1.1], [-2.21, 8.12, 24.26], [-2.31, 12.56, 25.34], [0.45, 1.2, 0.61], [2.22, 3.72, 1.1], [1.45, 1.27, 24.26], [1.35, 5.72, 25.34], [-0.47, 8.04, 0.61], [1.3, 10.57, 1.1], [0.53, 8.12, 24.26], [0.43, 12.56, 25.34], [2.28, 8.04, 0.61], [4.05, 10.57, 1.1], [3.28, 8.12, 24.26], [3.18, 12.56, 25.34], [5.02, 8.04, 0.61], [6.79, 10.57, 1.1], [6.02, 8.12, 24.26], [5.92, 12.56, 25.34], [-2.32, 12.94, 2.14], [-2.3, 8.59, 3.0], [-3.23, 11.01, 3.76], [-4.14, 13.46, 4.65], [-1.39, 9.07, 5.49], [-2.3, 11.51, 6.31], [-2.3, 7.12, 7.17], [-3.19, 9.56, 8.02], [-4.11, 12.01, 8.8], [-1.37, 7.64, 9.72], [-2.24, 10.02, 10.69], [-3.23, 12.49, 11.23], [-3.15, 7.99, 12.33], [-2.29, 12.48, 13.6], [-4.09, 9.92, 14.18], [-3.19, 7.57, 15.18], [-3.2, 11.93, 16.04], [-2.27, 9.52, 16.8], [-1.35, 7.08, 17.7], [-4.09, 11.46, 18.55], [-3.18, 9.03, 19.37], [-3.19, 13.42, 20.22], [-2.27, 10.99, 21.1], [-1.34, 8.57, 21.87], [-4.11, 12.93, 22.75], [-3.21, 10.54, 23.72], [1.34, 6.1, 2.14], [1.36, 1.74, 3.0], [0.43, 4.16, 3.76], [-0.48, 6.61, 4.65], [2.27, 2.22, 5.48], [1.36, 4.66, 6.3], [1.36, 0.27, 7.17], [0.47, 2.71, 8.0], [-0.47, 5.16, 8.77], [2.32, 0.76, 9.71], [1.48, 3.18, 10.52], [0.45, 5.72, 11.15], [0.5, 1.19, 12.31], [1.37, 5.59, 13.63], [-0.51, 3.05, 14.57], [0.47, 0.69, 15.21], [0.47, 5.1, 16.08], [1.4, 2.66, 16.86], [2.31, 0.22, 17.71], [-0.44, 4.62, 18.58], [0.48, 2.19, 19.38], [0.48, 6.58, 20.22], [1.39, 4.14, 21.1], [2.32, 1.72, 21.87], [-0.45, 6.09, 22.75], [0.44, 3.7, 23.72], [0.43, 12.94, 2.14], [0.44, 8.59, 3.0], [-0.48, 11.01, 3.76], [-1.4, 13.46, 4.65], [1.35, 9.07, 5.5], [0.44, 11.5, 6.32], [0.45, 7.13, 7.16], [-0.46, 9.57, 8.06], [-1.38, 11.99, 8.83], [1.38, 7.66, 9.69], [0.49, 10.03, 10.7], [-0.51, 12.48, 11.25], [-0.4, 8.0, 12.35], [0.46, 12.48, 13.61], [-1.35, 9.95, 14.13], [-0.45, 7.58, 15.16], [-0.46, 11.93, 16.02], [0.46, 9.52, 16.8], [1.39, 7.08, 17.7], [-1.36, 11.46, 18.54], [-0.44, 9.04, 19.36], [-0.44, 13.42, 20.23], [0.47, 10.99, 21.1], [1.4, 8.56, 21.86], [-1.36, 12.93, 22.75], [-0.47, 10.54, 23.72], [3.17, 12.94, 2.14], [3.18, 8.59, 3.0], [2.26, 11.01, 3.76], [1.34, 13.45, 4.65], [4.09, 9.07, 5.48], [3.18, 11.5, 6.31], [3.19, 7.12, 7.17], [2.28, 9.57, 8.05], [1.36, 11.99, 8.84], [4.12, 7.62, 9.7], [3.23, 10.02, 10.69], [2.25, 12.46, 11.26], [2.35, 8.01, 12.34], [3.22, 12.47, 13.61], [1.4, 9.95, 14.14], [2.28, 7.56, 15.16], [2.29, 11.93, 16.04], [3.2, 9.52, 16.81], [4.12, 7.06, 17.7], [1.39, 11.46, 18.55], [2.3, 9.03, 19.36], [2.3, 13.42, 20.22], [3.21, 10.99, 21.11], [4.14, 8.56, 21.87], [1.38, 12.93, 22.75], [2.27, 10.54, 23.72], [5.92, 12.94, 2.14], [5.93, 8.59, 3.0], [5.0, 11.0, 3.76], [4.09, 13.46, 4.65], [6.84, 9.07, 5.49], [5.93, 11.5, 6.3], [5.94, 7.11, 7.17], [5.02, 9.56, 8.01], [4.1, 12.0, 8.82], [6.88, 7.61, 9.69], [5.94, 10.01, 10.44], [5.01, 12.42, 11.24], [5.1, 8.04, 12.36], [5.95, 12.49, 13.64], [4.11, 9.94, 14.21], [5.02, 7.55, 15.2], [5.03, 11.94, 16.08], [5.93, 9.49, 16.93], [6.88, 7.05, 17.72], [4.13, 11.47, 18.56], [5.04, 9.03, 19.39], [5.05, 13.43, 20.22], [5.96, 10.99, 21.11], [6.89, 8.56, 21.87], [4.12, 12.93, 22.75], [5.02, 10.54, 23.72], [-0.05, 3.72, 12.43]], "top_of_the_easiest_route_A": [[-3.21, 8.04, 0.61], [-1.44, 10.57, 1.1], [-2.21, 8.12, 24.26], [-2.31, 12.56, 25.34], [0.45, 1.2, 0.61], [2.22, 3.72, 1.1], [1.45, 1.27, 24.26], [1.35, 5.72, 25.34], [-0.47, 8.04, 0.61], [1.3, 10.57, 1.1], [0.53, 8.12, 24.26], [0.43, 12.56, 25.34], [2.28, 8.04, 0.61], [4.05, 10.57, 1.1], [3.28, 8.12, 24.26], [3.18, 12.56, 25.34], [5.02, 8.04, 0.61], [6.79, 10.57, 1.1], [6.02, 8.12, 24.26], [5.92, 12.56, 25.34], [-2.33, 12.94, 2.14], [-2.32, 8.58, 3.0], [-3.24, 10.99, 3.75], [-4.16, 13.45, 4.65], [-1.41, 9.05, 5.48], [-2.32, 11.49, 6.3], [-2.32, 7.09, 7.16], [-3.21, 9.53, 7.98], [-4.15, 12.0, 8.76], [-1.4, 7.6, 9.71], [-2.28, 10.0, 10.62], [-3.28, 12.42, 11.22], [-3.22, 8.07, 12.32], [-2.29, 12.48, 13.61], [-3.99, 9.95, 14.52], [-3.14, 7.56, 15.21], [-3.16, 11.98, 16.08], [-2.21, 9.53, 16.88], [-1.32, 7.09, 17.72], [-4.07, 11.49, 18.57], [-3.16, 9.05, 19.38], [-3.16, 13.44, 20.23], [-2.25, 11.0, 21.1], [-1.33, 8.58, 21.87], [-4.1, 12.94, 22.75], [-3.21, 10.55, 23.73], [1.33, 6.09, 2.14], [1.34, 1.73, 3.0], [0.41, 4.15, 3.75], [-0.5, 6.6, 4.65], [2.25, 2.2, 5.47], [1.33, 4.64, 6.28], [1.34, 0.23, 7.16], [0.39, 2.67, 7.93], [-0.51, 5.13, 8.79], [2.27, 0.72, 9.68], [1.34, 3.12, 10.24], [0.39, 5.61, 11.22], [0.46, 1.16, 12.37], [1.38, 5.72, 13.68], [-0.44, 3.13, 14.28], [0.49, 0.74, 15.2], [0.48, 5.12, 16.09], [1.41, 2.68, 16.9], [2.33, 0.24, 17.72], [-0.42, 4.64, 18.57], [0.49, 2.2, 19.38], [0.5, 6.6, 20.23], [1.4, 4.16, 21.11], [2.33, 1.73, 21.87], [-0.44, 6.09, 22.75], [0.45, 3.7, 23.72], [0.42, 12.93, 2.14], [0.43, 8.58, 3.0], [-0.5, 11.0, 3.76], [-1.42, 13.44, 4.65], [1.33, 9.06, 5.5], [0.42, 11.48, 6.32], [0.42, 7.1, 7.17], [-0.48, 9.54, 8.05], [-1.41, 11.96, 8.82], [1.34, 7.61, 9.72], [0.46, 10.0, 10.7], [-0.54, 12.44, 11.25], [-0.45, 8.0, 12.35], [0.46, 12.49, 13.61], [-1.3, 9.96, 14.16], [-0.41, 7.6, 15.19], [-0.42, 11.95, 16.04], [0.5, 9.54, 16.81], [1.42, 7.1, 17.71], [-1.32, 11.49, 18.56], [-0.41, 9.05, 19.38], [-0.42, 13.44, 20.23], [0.49, 11.0, 21.1], [1.42, 8.58, 21.87], [-1.35, 12.94, 22.75], [-0.46, 10.55, 23.72], [3.16, 12.93, 2.14], [3.17, 8.58, 3.01], [2.24, 10.99, 3.76], [1.32, 13.44, 4.65], [4.07, 9.05, 5.5], [3.16, 11.48, 6.32], [3.17, 7.11, 7.18], [2.25, 9.54, 8.07], [1.33, 11.96, 8.84], [4.08, 7.59, 9.73], [3.2, 10.01, 10.71], [2.21, 12.45, 11.26], [2.3, 7.98, 12.35], [3.22, 12.51, 13.61], [1.43, 9.98, 14.12], [2.34, 7.63, 15.19], [2.32, 11.96, 16.03], [3.24, 9.55, 16.8], [4.17, 7.1, 17.7], [1.42, 11.48, 18.55], [2.33, 9.06, 19.36], [2.32, 13.44, 20.23], [3.23, 11.0, 21.1], [4.16, 8.58, 21.87], [1.39, 12.94, 22.75], [2.28, 10.55, 23.72], [5.91, 12.94, 2.14], [5.91, 8.58, 3.0], [4.98, 11.0, 3.76], [4.07, 13.44, 4.65], [6.81, 9.04, 5.47], [5.9, 11.49, 6.3], [5.9, 7.09, 7.17], [4.99, 9.54, 8.05], [4.08, 11.96, 8.84], [6.83, 7.6, 9.7], [5.93, 10.0, 10.67], [4.96, 12.45, 11.26], [5.04, 7.98, 12.34], [5.96, 12.49, 13.63], [4.17, 9.98, 14.13], [5.06, 7.59, 15.17], [5.06, 11.96, 16.05], [5.98, 9.54, 16.82], [6.9, 7.09, 17.71], [4.16, 11.48, 18.55], [5.07, 9.05, 19.37], [5.07, 13.44, 20.23], [5.97, 11.0, 21.11], [6.9, 8.57, 21.87], [4.13, 12.94, 22.75], [5.02, 10.55, 23.72], [1.41, 3.59, 12.46]]}, "run_times": ["search for forms and paths on the learned potential PET-MAD, 23 runs (127 to 151 atoms): 3 to 1,935 s each on 8 vCPUs (AMD EPYC, Intel Xeon).", "search for forms and paths on the learned potential PET-MAD, 2 runs (149 to 151 atoms): 1,285 to 5,502 s each on 16 vCPUs (AMD EPYC, Intel Xeon).", "force constants on the learned potential PET-MAD, from which DFT's optimiser starts, 30 runs (149 to 151 atoms): 32 to 163 s each on 8 vCPUs (AMD EPYC, Intel Xeon).", "r²SCAN relaxations of forms, paths and saddles in our DFT code, 9 runs (127 to 151 atoms): 383 to 1,822 s each on 8 vCPUs (AMD EPYC 9755, Intel Xeon).", "r²SCAN single point, with a search for lower electronic states, in our DFT code, 31 runs (127 to 151 atoms): 30 to 52 s each on one H100.", "PBEsol stresses of the perfect crystal, for its lattice, in our DFT code (1 atoms): 4 s on 16 vCPUs (AMD EPYC).", "PBEsol single point, with a search for lower electronic states, in our DFT code, 14 runs (127 to 151 atoms): 13 to 29 s each on one H100.", "RPBE stresses of the perfect crystal, for its lattice, in our DFT code (1 atoms): 5 s on 16 vCPUs (AMD EPYC).", "RPBE single point, with a search for lower electronic states, in our DFT code, 14 runs (127 to 151 atoms): 16 to 28 s each on one H100.", "r²SCAN relaxations of forms, paths and saddles in our DFT code, 38 runs (149 to 151 atoms): 11 to 148 s each on one H100.", "r²SCAN single point, with a search for lower electronic states, in our DFT code (150 atoms): 38 s on one H200.", "PBEsol single point, with a search for lower electronic states, in our DFT code, 2 runs (128 to 150 atoms): 88 to 553 s each on 16 vCPUs (AMD EPYC).", "RPBE single point, with a search for lower electronic states, in our DFT code (150 atoms): 22 s on one H200.", "r²SCAN single point, with a search for lower electronic states, in our DFT code (128 atoms): 241 s on 16 vCPUs (AMD EPYC).", "RPBE single point, with a search for lower electronic states, in our DFT code (128 atoms): 81 s on 16 vCPUs (AMD EPYC)."]}